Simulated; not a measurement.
{"series": "Adsorption of HfCl4 on layered materials, beyond DFT", "what_changes": "the material", "about": "These values are gathered from the members' own records, and the series may have further members that aren't given here. A pair of members is compared in the methods that have both. The methods disagree on it if two put it in opposite orders, each by more than any stated margin, and it's otherwise too close to tell if one is within that margin. Signs are counted likewise. A percentage is null where the mean size is within the margin. Agreement between methods doesn't show that they're right.", "quantities": [{"quantity": "adsorption energy, in eV", "methods_and_checks": ["Plane-wave PAW DFT, with one adsorbate in a periodic slab's cell. A learned potential proposed the poses, r²SCAN+rVV10 relaxed the best, and the other functionals took its lowest structure, which they relaxed again on metals and left as it was elsewhere, so another form may be lower in them. Each value is for the lowest structure found in which the adsorbate stays whole, counted from the clean slab and the free adsorbate, and is negative for binding. A member that reacted in every start, or in effect in its lowest structure, is missing. Reactions weren't searched for and no barrier was calculated, so a member with no remark on a lower product may be only metastable too. Members can also differ in their cell, as each one's coverage shows, and unlike surfaces in their slab's thickness and in how fully they're ended. The methods beyond DFT are single points on r²SCAN+rVV10's structures. The RPA takes the whole slab and PBEsol's orbitals, and rSE adds renormalised single excitations. A CCSD(T)-corrected value is RPA+rSE's on the slab, or failing that r²SCAN+rVV10's, plus CCSD(T)'s difference from it on a capped cluster."], "members": [{"member": "a free sheet of graphene", "note": "0.8 per nm²; no bond to the surface; in r²SCAN+rVV10 its class is unchecked against measurements; in RPA its class is unchecked against measurements", "RPA": -0.42, "r²SCAN+rVV10": -0.43, "rev-vdW-DF2": -0.4, "RPBE-D3": -0.42}, {"member": "graphite(0001)", "note": "0.8 per nm²; no bond to the surface; in r²SCAN+rVV10 its class is unchecked against measurements; in RPA its class is unchecked against measurements", "RPA": -0.44, "r²SCAN+rVV10": -0.48, "rev-vdW-DF2": -0.44, "RPBE-D3": -0.45}, {"member": "a free monolayer of h-BN", "note": "0.7 per nm²; no bond to the surface; in r²SCAN+rVV10 its class is unchecked against measurements; in CCSD(T) its class is unchecked against measurements", "CCSD(T)-corrected": -0.39, "RPA+rSE": -0.4, "RPA": -0.34, "r²SCAN+rVV10": -0.41, "rev-vdW-DF2": -0.38, "RPBE-D3": -0.39, "HSE06-D3": -0.52, "ωB97M-V": -0.48}, {"member": "a free monolayer of MoS₂", "note": "0.7 per nm²; no bond to the surface; in r²SCAN+rVV10 its class is unchecked against measurements; in RPA+rSE its class is unchecked against measurements", "RPA+rSE": -0.46, "RPA": -0.4, "r²SCAN+rVV10": -0.44, "rev-vdW-DF2": -0.42, "RPBE-D3": -0.49, "HSE06-D3": -0.76, "ωB97M-V": -0.54}, {"member": "a free monolayer of WS₂", "note": "0.7 per nm²; no bond to the surface; in r²SCAN+rVV10 its class is unchecked against measurements; in RPA+rSE its class is unchecked against measurements", "RPA+rSE": -0.45, "RPA": -0.4, "r²SCAN+rVV10": -0.44, "rev-vdW-DF2": -0.41, "RPBE-D3": -0.52, "HSE06-D3": -0.79, "ωB97M-V": -0.54}, {"member": "a free monolayer of WSe₂", "note": "0.7 per nm²; no bond to the surface; in r²SCAN+rVV10 its class is unchecked against measurements; in RPA+rSE its class is unchecked against measurements", "RPA+rSE": -0.46, "RPA": -0.41, "r²SCAN+rVV10": -0.45, "rev-vdW-DF2": -0.41, "RPBE-D3": -0.54, "HSE06-D3": -0.83, "ωB97M-V": -0.56}], "agreement": {"margin": 0.05, "all methods": {"on_each_member's_sign": {"agree": 6, "disagree": 0}, "on_each_pair's_order": {"agree": 1, "disagree": 0, "too_close_to_tell": 14}}, "r²SCAN+rVV10 against RPA": {"on_each_member's_sign": {"agree": 6, "disagree": 0}, "on_each_pair's_order": {"agree": 1, "disagree": 0, "too_close_to_tell": 14}, "mean_difference": -0.04, "mean_absolute_difference_as_percent_of_the_mean_size": 10.0, "mean_absolute_difference_in_changes_between_members_as_percent_of_their_mean_size": null}, "rev-vdW-DF2 against RPA": {"on_each_member's_sign": {"agree": 6, "disagree": 0}, "on_each_pair's_order": {"agree": 1, "disagree": 0, "too_close_to_tell": 14}, "mean_difference": -0.00833, "mean_absolute_difference_as_percent_of_the_mean_size": 3.7, "mean_absolute_difference_in_changes_between_members_as_percent_of_their_mean_size": null}, "RPBE-D3 against RPA": {"on_each_member's_sign": {"agree": 6, "disagree": 0}, "on_each_pair's_order": {"agree": 4, "disagree": 0, "too_close_to_tell": 11}, "mean_difference": -0.0667, "mean_absolute_difference_as_percent_of_the_mean_size": 16.6, "mean_absolute_difference_in_changes_between_members_as_percent_of_their_mean_size": null}, "RPA+rSE against RPA": {"on_each_member's_sign": {"agree": 4, "disagree": 0}, "on_each_pair's_order": {"agree": 2, "disagree": 0, "too_close_to_tell": 4}, "mean_difference": -0.055, "mean_absolute_difference_as_percent_of_the_mean_size": 14.2, "mean_absolute_difference_in_changes_between_members_as_percent_of_their_mean_size": null}, "HSE06-D3 against RPA": {"on_each_member's_sign": {"agree": 4, "disagree": 0}, "on_each_pair's_order": {"agree": 3, "disagree": 0, "too_close_to_tell": 3}, "mean_difference": -0.338, "mean_absolute_difference_as_percent_of_the_mean_size": 87.1, "mean_absolute_difference_in_changes_between_members_as_percent_of_their_mean_size": null}, "ωB97M-V against RPA": {"on_each_member's_sign": {"agree": 4, "disagree": 0}, "on_each_pair's_order": {"agree": 3, "disagree": 0, "too_close_to_tell": 3}, "mean_difference": -0.143, "mean_absolute_difference_as_percent_of_the_mean_size": 36.8, "mean_absolute_difference_in_changes_between_members_as_percent_of_their_mean_size": null}}}]}